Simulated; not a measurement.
{"formula": "HfPt7Si2", "space_group": "I4/mmm", "property": "plasma frequency and Fermi velocity", "method": {"name": "r²SCAN", "program": "The DFT code and BoltzTraP2 26.3.1", "known_error": "In our tests on 28 metals, its plasma frequencies missed the measured ones by 13% in the median and were mostly too high, most of all in the magnets Fe and FeSn, at 1.7 and 2.6 times the measured."}, "notes": ["BoltzTraP2 interpolated the bands from 157 irreducible k-points. The sums over the Fermi surface are at 300 K, without spin–orbit coupling. The plasma frequency is Drude's, unscreened. All electrons are taken to have one mean free path λ, which isn't calculated. Correlations that make electrons heavier are left out."], "values": {"plasma_frequency_eV": 4.57, "rms_fermi_velocity_1e5_m_per_s": 7.59, "resistivity_times_mean_free_path_1e-16_ohm_m2": 19.4, "lowest_plasma_frequency_eV": 4.04, "highest_plasma_frequency_eV": 4.81, "resistivity_times_mean_free_path_along_best_axis_1e-16_ohm_m2": 18.2, "resistivity_times_mean_free_path_along_worst_axis_1e-16_ohm_m2": 22.2}, "structure": {"cell": {"a": 3.985, "c": 19.749}, "sites": [["Hf", "2a", 0, 0, 0], ["Pt", "2b", 0, 0, 0.5], ["Pt", "4d", 0, 0.5, 0.25], ["Pt", "8g", 0, 0.5, 0.1032], ["Si", "4e", 0, 0, 0.3242]], "relaxed_in": "r²SCAN", "starting_structure": "a guess, made by putting other elements into another crystal's structure, and relaxing or resizing it with learned potentials"}, "ground_state": {"method": "r²SCAN", "program": "dft", "energy_above_hull_meV_per_atom": 5, "magnetic_order": "none"}, "notes_on_the_results": {"notes": ["The plasma frequency is 4.81 eV in the ab plane and 4.04 along c, with a root mean square of 4.57. On their own k-mesh, these sums have 0.22 states per eV and atom at the Fermi level.", "The resistivity times λ is 18.2 × 10⁻¹⁶ Ω m² in the ab plane and 22.2 along c, with a harmonic mean of 19.4."]}, "run_times": {"this_property": ["r²SCAN single point with band energies (10 atoms, 288 k-points, bands at 60 k-points): 16 s on 4 vCPUs (AMD EPYC).", "r²SCAN single point with band energies, 2 runs (10 atoms, 288 k-points): 9 s (bands at 157 k-points) and 14 s (bands at 320 k-points) on 16 vCPUs (AMD EPYC).", "BoltzTraP2, band interpolation and Boltzmann transport, 2 runs (10 atoms, 7 bands): 7 s (157 irreducible k-points) and 8 s (60 irreducible k-points) on 4 vCPUs (AMD EPYC).", "Together these used 8.2 vCPU-minutes."]}}